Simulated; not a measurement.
{"material": "Fm-3m GeTe(100) on R-3 CaPdF₆(11-20)", "family": "junctions of semiconductors and insulators", "design": {"substrate": "CaPdF6", "film": "GeTe Fm-3m", "fit": 1}, "method": "One abrupt interface between two stoichiometric slabs in vacuum, at 0 K, with the film strained to the substrate. Indices are on the axes of each space group's standard setting. Each crystal was relaxed beforehand in r²SCAN+rVV10 in VASP. The learned potential PET-MAD ranked its faces and endings, and with D3 chose the arrangement, and but for magnetic metals and some other magnets set the film's thinning and inner displacements and each slab's far face, which DFT holds as they are. r²SCAN+rVV10 in our DFT code (PAW, 480 eV, dipole correction) relaxed up to 6 Å on each side of the interface, and the same atoms of each slab alone, for up to three pairs of endings. The values are those of the pair with the highest work of separation less the cost of its two cuts, which is the potential's less what the bare slabs gain in DFT. Band edges are those of the unstrained bulk crystals in HSE06, plus any spin–orbit shift from r²SCAN in VASP, lined up by the atoms' potentials in each slab's middle, and followed to the interface along any field there.", "check_against_measurements": {"summary": "The valence offsets were compared with published measurements on 103 pairs, whatever face was measured, and the conduction offsets on 40, many of them derived from measured gaps. They were 0.91 and 0.93 eV off (root mean square). Half of the valence offsets were within 0.38 eV, but 19 missed by over 1 eV, and the worst by 3.9 eV. Sorted afterwards, those with a face that is said to be made neutral by a partly filled plane, or with a warning of a field, did no better than predicting no change, and those with a gap of over 6 eV were about 1.2 eV off. The work and the dipole are unchecked. About a fifth of the library was added after this comparison: most of its magnets, ordered alloys and semimetals, every crystal of over 24 atoms, and those with Pr, Nd or a noble gas.", "properties": {"valence offset": {"bar": "missed, with a mean error in a change of 0.92 eV, against a bar of 0.35 and 1.76 for predicting no change", "least_change_taken_as_resolved": "0.95 eV"}, "conduction offset": {"bar": "missed, with a mean error in a change of 0.70 eV, against a bar of 0.35 and 1.42 for predicting no change", "least_change_taken_as_resolved": "0.95 eV"}}}, "known_limit": "Our DFT code often warns that a k-mesh, which is shifted off Γ, lacks the crystal's symmetry. For 107 bulk crystals with that warning, the HSE06 gaps were within 0.1 eV of VASP's. Its effect on the slabs is untested.", "warnings": ["Spin–orbit coupling may close or invert GeTe's gap, which these edges don't allow for, so they may be out by a few tenths of an eV.", "Nothing tests how far the two crystals would react in time, or whether this interface could be grown. Other faces, endings or oxygen contents can give very different values."], "caution": "Some of these results are doubtful; see the notes after them.", "substrate": {"formula": "CaPdF6", "space_group": "R-3", "lattice_lengths_A": [5.058, 5.058, 14.7], "face": "(11-20)", "cells_in_the_ending": 1, "outer_planes_before_relaxing": "F, F₂ at 0.8 Å, CaPd at 1.5 Å, F₃ at 2.4 Å (the cut goes through a plane of F₃, and leaves it partly filled, with F)", "on_the_relaxed_bare_face": "each element's outermost atom lies at a depth of 0.0 Å for F, 1.7 Å for Pd and 2.1 Å for Ca", "hse06_gap_eV": 4.43, "r2scan_rvv10_gap_without_spin_orbit_coupling_eV": 2.65, "spin_orbit_coupling_included": true, "bare_ionisation_energy_eV": 10.74, "bare_electron_affinity_eV": 6.31}, "film": {"formula": "GeTe", "space_group": "Fm-3m", "lattice_lengths_A": [5.945, 5.945, 5.945], "face": "(100)", "cells_in_the_ending": 1, "outer_planes_before_relaxing": "GeTe, GeTe at 3.0 Å", "on_the_relaxed_bare_face": "each element's outermost atom lies at a depth of 0.0 Å for Te and 0.3 Å for Ge", "note": "The lattice lengths are the unstrained crystal's, and the bare levels the strained film's.", "hse06_gap_eV": 0.28, "r2scan_rvv10_gap_without_spin_orbit_coupling_eV": 0.12, "spin_orbit_coupling_included": true, "bare_ionisation_energy_eV": 4.37, "bare_electron_affinity_eV": 4.09}, "fit": "5 cells of GeTe(100) on 2 of CaPdF₆(11-20), with [001] along [1-10-1], in 85.9 Å² and 208 atoms; the film is strained by +1.6% and −4.4% in the plane and +0.9% along its normal", "values": {"valence_offset_eV": 3.77, "conduction_offset_eV": -0.39, "work_of_separation_J_per_m2": 1.18, "shortest_distance_across_A": 1.81, "interface_dipole_eV": -2.6, "alignment": "straddling (type I), with the lower conduction edge in GeTe and the higher valence edge in GeTe"}, "standard_errors": {"valence_offset_eV": 0.08, "conduction_offset_eV": 0.08, "interface_dipole_eV": 0.08}, "definitions": {"valence_offset_eV": "The film's valence edge less the substrate's.", "conduction_offset_eV": "The film's conduction edge less the substrate's.", "work_of_separation_J_per_m2": "The energy to part the interface into two relaxed slabs, with the film still strained.", "shortest_distance_across_A": "The shortest distance between an atom of the substrate and one of the film.", "interface_dipole_eV": "How far joining raises the film's levels against the substrate's, from where a common vacuum level puts them.", "standard_errors": "Rough allowances for tied endings, a field in a slab, charge in r²SCAN's bands or a semimetal's gap on the k-mesh. They aren't statistical, and leave out the method's own error."}, "search": ["the learned potential PET-MAD, with D3's dispersion, relaxed 32 placings, and has a work of separation of 1.13 J/m² for this one", "CaPdF₆ ends, before relaxing and in one cell of its face, in F, F₂ at 0.8 Å, CaPd at 1.5 Å, F₃ at 2.4 Å (the cut goes through a plane of F₃, and leaves it partly filled, with F)", "GeTe ends, before relaxing and in one cell of its face, in GeTe, GeTe at 3.0 Å"], "other_endings": [], "bonding": "shortest distance across 1.81 Å (Ge–F, the film's atom first); contacts within 1.17 times their covalent radii and 0.7 Å of both atoms' shortest: Ge–F 5.8 per nm² at 1.81–1.99 Å, Te–Pd 1.2 per nm² at 3.06 Å", "structure": {"cell_A": [[5.704, 0.0, 0.0], [2.438, 15.051, 0.0], [0.0, 0.0, 57.6]], "symbols": "F F F Ca Pd F F F F F F Ca Pd F F F F F F Ca Pd F F F F F F Ca Pd F F F F F F Ca Pd F F F F F F Ca Pd F F F F F F Ca Pd F F F F F F Ca Pd F F F F F F Ca Pd F F F F F F Ca Pd F F F F F F Ca Pd F F F F F F Ca Pd F F F F F F Ca Pd F F F F F F Ca Pd F F F F F F Ca Pd F F F F F F Ca Pd F F F Ge Te Ge Te Ge Te Ge Te Ge Te Ge Te Ge Te Ge Te Ge Te Ge Te Ge Te Ge Te Ge Te Ge Te Ge Te Ge Te Ge Te Ge Te Ge Te Ge Te Ge Te Ge Te Ge Te Ge Te Ge Te Ge Te Ge Te Ge Te Ge Te Ge Te Ge Te Ge Te Ge Te Ge Te Ge Te Ge Te Ge Te Ge Te Ge Te Ge Te", "substrate_atoms": 128, "positions_from_the_learned_potential_A": [[3.23, 7.75, 6.97], [2.95, 2.51, 8.1], [5.8, 7.93, 7.69], [3.51, 4.23, 9.36], [2.93, 0.63, 8.53], [1.25, 0.83, 9.5], [4.15, 6.28, 9.02], [5.59, 3.38, 9.54], [3.89, 1.0, 10.19], [1.38, 5.46, 10.34], [2.33, 3.12, 10.89], [5.7, 0.17, 11.16], [0.64, 3.89, 11.23], [4.57, 4.61, 11.6], [5.7, 2.31, 12.06], [3.13, 6.89, 12.11], [1.42, 4.46, 12.88], [3.13, 1.7, 12.84], [5.75, 6.91, 12.97], [3.46, 3.76, 13.66], [2.85, 0.0, 13.66], [1.17, 0.61, 14.35], [3.76, 5.84, 14.51], [5.39, 3.1, 14.64], [3.77, 0.66, 15.2], [0.92, 5.45, 15.33], [2.29, 3.15, 15.5], [5.7, 0.0, 16.19], [6.31, 3.76, 16.19], [4.64, 4.38, 16.88], [6.0, 2.08, 17.04], [3.15, 6.87, 17.17], [1.53, 4.42, 17.73], [3.16, 1.68, 17.86], [5.75, 6.91, 18.03], [3.46, 3.76, 18.72], [2.85, 0.0, 18.72], [1.17, 0.61, 19.41], [3.76, 5.84, 19.57], [5.39, 3.1, 19.7], [3.77, 0.66, 20.26], [0.92, 5.45, 20.39], [2.29, 3.15, 20.56], [5.7, 0.0, 21.25], [6.31, 3.76, 21.25], [4.64, 4.28, 22.07], [6.01, 2.07, 22.07], [3.28, 6.77, 22.0], [1.58, 4.28, 22.84], [3.39, 1.37, 22.91], [5.75, 6.51, 23.39], [3.5, 3.4, 23.84], [5.15, 14.79, 23.65], [1.01, 0.55, 23.89], [3.16, 5.71, 24.58], [4.89, 2.05, 25.08], [3.19, 0.07, 25.52], [5.93, 4.93, 25.86], [2.14, 3.01, 25.71], [7.85, 14.86, 25.48], [6.18, 3.18, 26.65], [4.37, 3.48, 27.62], [0.67, 1.19, 27.4], [1.15, 6.74, 27.75], [2.01, 0.23, 6.97], [4.17, 10.03, 8.1], [4.58, 0.41, 7.69], [4.73, 11.76, 9.36], [4.15, 8.15, 8.53], [2.47, 8.35, 9.5], [5.36, 13.81, 9.02], [6.81, 10.91, 9.54], [5.11, 8.53, 10.19], [2.6, 12.99, 10.34], [3.55, 10.64, 10.89], [6.92, 7.7, 11.16], [1.85, 11.42, 11.23], [5.79, 12.14, 11.6], [6.92, 9.83, 12.06], [4.35, 14.42, 12.11], [2.64, 11.99, 12.88], [4.35, 9.22, 12.84], [6.97, 14.44, 12.97], [4.68, 11.29, 13.66], [4.07, 7.53, 13.66], [2.39, 8.14, 14.35], [4.98, 13.37, 14.51], [6.61, 10.63, 14.64], [4.99, 8.19, 15.2], [2.14, 12.97, 15.33], [3.51, 10.68, 15.5], [6.92, 7.53, 16.19], [7.53, 11.29, 16.19], [5.86, 11.9, 16.88], [7.22, 9.6, 17.04], [4.37, 14.39, 17.17], [2.75, 11.95, 17.73], [4.38, 9.21, 17.86], [6.97, 14.44, 18.03], [4.68, 11.29, 18.72], [4.07, 7.53, 18.72], [2.39, 8.14, 19.41], [4.98, 13.37, 19.57], [6.61, 10.63, 19.7], [4.99, 8.19, 20.26], [2.14, 12.97, 20.39], [3.51, 10.68, 20.56], [6.92, 7.53, 21.25], [7.53, 11.29, 21.25], [5.85, 11.94, 21.89], [7.19, 9.62, 22.13], [4.54, 14.34, 21.92], [2.76, 11.92, 22.8], [4.76, 8.81, 22.92], [6.95, 14.11, 23.41], [4.7, 11.04, 23.55], [3.98, 7.25, 23.7], [2.27, 8.06, 23.96], [4.37, 13.21, 24.38], [6.39, 11.53, 24.97], [4.65, 7.68, 25.46], [2.64, 12.79, 26.34], [3.52, 10.23, 25.14], [6.79, 6.98, 25.49], [1.96, 10.96, 26.28], [6.24, 12.42, 27.82], [6.9, 9.18, 26.32], [3.33, 10.24, 27.68], [0.95, 3.61, 50.47], [3.93, 3.34, 50.63], [3.85, 3.52, 47.81], [1.08, 3.35, 47.67], [1.01, 3.52, 44.76], [3.93, 3.36, 44.62], [3.86, 3.52, 41.76], [1.08, 3.36, 41.62], [1.01, 3.52, 38.77], [3.93, 3.36, 38.62], [3.86, 3.52, 35.77], [1.08, 3.36, 35.62], [1.05, 3.66, 32.49], [3.93, 3.4, 32.7], [4.04, 3.72, 29.5], [1.14, 3.6, 29.65], [3.72, 6.62, 50.47], [6.69, 6.35, 50.63], [6.62, 6.53, 47.81], [3.85, 6.36, 47.67], [3.78, 6.53, 44.76], [6.7, 6.37, 44.62], [6.63, 6.53, 41.76], [3.85, 6.37, 41.62], [3.78, 6.53, 38.77], [6.7, 6.37, 38.62], [6.63, 6.53, 35.77], [3.85, 6.37, 35.62], [3.83, 6.64, 32.45], [6.72, 6.4, 32.76], [6.7, 6.81, 29.58], [3.9, 6.52, 29.61], [3.56, 12.64, 50.47], [6.53, 12.37, 50.63], [6.46, 12.55, 47.81], [3.68, 12.38, 47.67], [3.62, 12.56, 44.76], [6.53, 12.39, 44.62], [6.47, 12.56, 41.76], [3.68, 12.39, 41.62], [3.62, 12.56, 38.77], [6.53, 12.39, 38.62], [6.47, 12.56, 35.77], [3.68, 12.39, 35.62], [3.55, 12.71, 32.53], [6.47, 12.42, 32.79], [6.32, 12.78, 29.58], [3.5, 12.66, 29.76], [6.49, 9.63, 50.47], [3.76, 9.36, 50.63], [3.69, 9.54, 47.81], [6.62, 9.37, 47.67], [6.55, 9.55, 44.76], [3.76, 9.38, 44.62], [3.7, 9.55, 41.76], [6.62, 9.38, 41.62], [6.55, 9.55, 38.77], [3.76, 9.38, 38.62], [3.7, 9.55, 35.77], [6.62, 9.38, 35.62], [6.51, 9.67, 32.5], [3.73, 9.4, 32.73], [3.52, 9.93, 29.52], [6.48, 9.57, 29.69], [3.89, 0.6, 50.47], [1.16, 0.33, 50.63], [1.09, 0.51, 47.81], [4.01, 0.34, 47.67], [3.95, 0.51, 44.76], [1.16, 0.35, 44.62], [1.09, 0.51, 41.76], [4.01, 0.35, 41.62], [3.95, 0.51, 38.77], [1.16, 0.35, 38.62], [1.09, 0.51, 35.77], [4.01, 0.35, 35.62], [3.9, 0.64, 32.44], [1.11, 0.42, 32.67], [0.96, 0.84, 29.37], [3.87, 0.53, 29.58]], "relaxed_positions_A": [[3.23, 7.75, 6.97], [2.95, 2.51, 8.1], [5.8, 7.93, 7.69], [3.51, 4.23, 9.36], [2.93, 0.63, 8.53], [1.25, 0.83, 9.5], [4.15, 6.28, 9.02], [5.59, 3.38, 9.54], [3.89, 1.0, 10.19], [1.38, 5.46, 10.34], [2.33, 3.12, 10.89], [5.7, 0.17, 11.16], [0.64, 3.89, 11.23], [4.57, 4.61, 11.6], [5.7, 2.31, 12.06], [3.13, 6.89, 12.11], [1.42, 4.46, 12.88], [3.13, 1.7, 12.84], [5.75, 6.91, 12.97], [3.46, 3.76, 13.66], [2.85, 0.0, 13.66], [1.17, 0.61, 14.35], [3.76, 5.84, 14.51], [5.39, 3.1, 14.64], [3.77, 0.66, 15.2], [0.92, 5.45, 15.33], [2.29, 3.15, 15.5], [5.7, 0.0, 16.19], [6.31, 3.76, 16.19], [4.64, 4.38, 16.88], [6.0, 2.08, 17.04], [3.15, 6.87, 17.17], [1.53, 4.42, 17.73], [3.16, 1.68, 17.86], [5.75, 6.91, 18.03], [3.46, 3.76, 18.72], [2.85, 0.0, 18.72], [1.17, 0.61, 19.41], [3.76, 5.84, 19.57], [5.39, 3.1, 19.7], [3.77, 0.66, 20.26], [0.92, 5.45, 20.39], [2.29, 3.15, 20.56], [5.7, 0.0, 21.25], [6.31, 3.76, 21.25], [4.65, 4.28, 22.05], [5.99, 2.07, 22.07], [3.27, 6.74, 21.91], [1.6, 4.28, 22.81], [3.09, 1.46, 22.94], [5.75, 6.5, 23.26], [3.59, 3.39, 23.97], [5.01, 14.8, 23.64], [0.8, 0.35, 23.9], [3.13, 5.67, 24.5], [4.8, 1.87, 25.08], [2.97, 0.11, 25.48], [5.77, 4.85, 25.56], [2.11, 3.03, 25.68], [7.63, 14.71, 25.63], [6.13, 3.21, 26.6], [4.32, 3.58, 27.53], [0.68, 1.22, 27.42], [1.06, 6.54, 27.63], [2.01, 0.23, 6.97], [4.17, 10.03, 8.1], [4.58, 0.41, 7.69], [4.73, 11.76, 9.36], [4.15, 8.15, 8.53], [2.47, 8.35, 9.5], [5.36, 13.81, 9.02], [6.81, 10.91, 9.54], [5.11, 8.53, 10.19], [2.6, 12.99, 10.34], [3.55, 10.64, 10.89], [6.92, 7.7, 11.16], [1.85, 11.42, 11.23], [5.79, 12.14, 11.6], [6.92, 9.83, 12.06], [4.35, 14.42, 12.11], [2.64, 11.99, 12.88], [4.35, 9.22, 12.84], [6.97, 14.44, 12.97], [4.68, 11.29, 13.66], [4.07, 7.53, 13.66], [2.39, 8.14, 14.35], [4.98, 13.37, 14.51], [6.61, 10.63, 14.64], [4.99, 8.19, 15.2], [2.14, 12.97, 15.33], [3.51, 10.68, 15.5], [6.92, 7.53, 16.19], [7.53, 11.29, 16.19], [5.86, 11.9, 16.88], [7.22, 9.6, 17.04], [4.37, 14.39, 17.17], [2.75, 11.95, 17.73], [4.38, 9.21, 17.86], [6.97, 14.44, 18.03], [4.68, 11.29, 18.72], [4.07, 7.53, 18.72], [2.39, 8.14, 19.41], [4.98, 13.37, 19.57], [6.61, 10.63, 19.7], [4.99, 8.19, 20.26], [2.14, 12.97, 20.39], [3.51, 10.68, 20.56], [6.92, 7.53, 21.25], [7.53, 11.29, 21.25], [5.87, 11.93, 21.89], [7.19, 9.63, 22.1], [4.49, 14.33, 21.87], [2.76, 11.92, 22.77], [4.77, 8.79, 22.8], [6.83, 14.21, 23.38], [4.77, 10.97, 23.61], [3.97, 7.23, 23.6], [2.2, 7.97, 23.82], [4.45, 13.12, 24.31], [6.25, 11.33, 25.25], [4.68, 7.65, 25.34], [2.71, 12.6, 26.28], [3.44, 10.01, 24.89], [6.8, 6.86, 25.4], [2.03, 10.75, 26.35], [6.31, 13.52, 27.44], [7.05, 8.91, 26.41], [3.63, 10.13, 27.52], [0.93, 3.83, 50.36], [3.9, 3.55, 50.52], [3.83, 3.73, 47.7], [1.06, 3.56, 47.55], [0.99, 3.74, 44.65], [3.91, 3.57, 44.5], [3.84, 3.74, 41.65], [1.06, 3.57, 41.51], [0.99, 3.74, 38.65], [3.91, 3.57, 38.51], [3.84, 3.74, 35.65], [1.06, 3.57, 35.51], [1.07, 3.87, 32.34], [3.91, 3.61, 32.61], [4.07, 3.91, 29.41], [1.17, 3.75, 29.52], [3.7, 6.84, 50.36], [6.67, 6.56, 50.52], [6.6, 6.74, 47.7], [3.83, 6.57, 47.55], [3.76, 6.75, 44.65], [6.68, 6.58, 44.5], [6.61, 6.75, 41.65], [3.82, 6.58, 41.51], [3.76, 6.75, 38.65], [6.68, 6.58, 38.51], [6.61, 6.75, 35.65], [3.82, 6.58, 35.51], [3.82, 6.87, 32.22], [6.69, 6.62, 32.63], [6.7, 6.95, 29.43], [3.89, 6.73, 29.43], [3.54, 12.86, 50.36], [6.51, 12.58, 50.52], [6.44, 12.76, 47.7], [3.66, 12.59, 47.55], [3.59, 12.77, 44.65], [6.51, 12.6, 44.5], [6.45, 12.77, 41.65], [3.66, 12.6, 41.51], [3.59, 12.77, 38.65], [6.51, 12.6, 38.51], [6.45, 12.77, 35.65], [3.66, 12.6, 35.51], [3.56, 12.9, 32.2], [6.47, 12.65, 32.57], [6.34, 13.09, 29.2], [3.52, 12.83, 29.44], [6.47, 9.85, 50.36], [3.74, 9.57, 50.52], [3.67, 9.75, 47.7], [6.59, 9.58, 47.55], [6.53, 9.76, 44.65], [3.74, 9.59, 44.5], [3.68, 9.76, 41.65], [6.59, 9.59, 41.51], [6.53, 9.76, 38.65], [3.74, 9.59, 38.51], [3.68, 9.76, 35.65], [6.59, 9.59, 35.51], [6.53, 9.91, 32.14], [3.71, 9.64, 32.58], [3.63, 10.04, 29.39], [6.52, 9.79, 29.35], [3.87, 0.82, 50.36], [1.13, 0.54, 50.52], [1.06, 0.72, 47.7], [3.99, 0.55, 47.55], [3.92, 0.73, 44.65], [1.14, 0.56, 44.5], [1.07, 0.73, 41.65], [3.99, 0.56, 41.51], [3.92, 0.73, 38.65], [1.14, 0.56, 38.51], [1.07, 0.73, 35.65], [3.99, 0.56, 35.51], [3.89, 0.85, 32.32], [1.07, 0.61, 32.58], [0.97, 1.0, 29.38], [3.84, 0.8, 29.55]], "largest_force_eV_per_A": 0.044}, "notes_on_the_results": {"warnings": ["Alone, the slab of CaPdF₆ carries a field, by which its bare levels were moved 0.14 eV.", "Alone, the slab of CaPdF₆ has states deep in its gap, as a face that isn't fully reconstructed does. Its bare levels, the dipole and the work may therefore be far from a real surface's, and so may the line-up where the crystals hardly bond.", "The slab of GeTe carries a field, by which its levels are put 0.56 eV higher at the interface than in its middle. The values are less sure for that.", "Alone, the slab of GeTe has states deep in its gap, as a face that isn't fully reconstructed does. Its bare levels, the dipole and the work may therefore be far from a real surface's, and so may the line-up where the crystals hardly bond.", "The joined cell has next to no gap in r²SCAN, so the offsets depend on how the states there are filled.", "The joined cell has rearranged, moving an atom of F in CaPdF₆ by 2.2 Å, and another search could end elsewhere.", "The crystals have begun to react or mix, and the values include that. These atoms have lost at least half of their shortest bonds to their own crystal, and are bonded to the other: 2 F of CaPdF₆ (from Pd to Ge).", "Alone, the slab of CaPdF₆ has rearranged, moving an atom of F by 1.3 Å. Its bare levels are that slab's, and the work is measured against it."]}, "run_times": ["structure search with the learned potential PET-MAD and D3 (208 atoms): 595 s on 16 vCPUs (Intel Xeon).", "r²SCAN+rVV10 potentials and edges of a bulk crystal in our DFT code, 2 runs (2 to 8 atoms): 3 to 11 s each on 16 vCPUs (AMD EPYC, Intel Xeon).", "HSE06 band edges of a bulk crystal in our DFT code, 2 runs (2 to 8 atoms): 5 to 24 s each on 16 vCPUs (AMD EPYC).", "r²SCAN+rVV10 relaxation of a slab in our DFT code, 4 runs (80 to 208 atoms): 118 to 4,033 s each on 16 vCPUs (Intel Xeon).", "r²SCAN+rVV10 single point of a slab in our DFT code, 3 runs (80 to 208 atoms): 88 to 892 s each on 16 vCPUs (Intel Xeon)."]}